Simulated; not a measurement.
{"formula": "La3Ir2Si2", "space_group": "Cmcm", "property": "orbital make-up of the electronic states", "method": {"name": "r²SCAN, with Löwdin's projections of the states", "program": "our DFT code", "known_error": "In our tests on 61 crystals, our DFT code and VASP agreed within 0.05 eV on a centre and 1 point on a share nine times in ten, but another choice of orbitals often changes a share by 10 to 60% of itself, and typically moves a centre by 0.1 eV, or by 0.3 for an early metal's d and 0.7 for a metal's p."}, "notes": ["Our DFT code projects the states on free atoms' orbitals, made orthogonal by Löwdin's method, and our own script averages over energy, so counts and shares are approximate.", "A shell's centre is the mean energy of the middle 80% of its filled states, over all its element's atoms, and its marks are the means around their 10% and 90% points. Its count includes its share of the bonds, so a formally empty shell has one too.", "Energies are from the Fermi level, and states are counted down to −12 eV, or −17 for La 5d and Si 3p. A shell may have gaps between its marks, so its centre is a mean and needn't be a level. Weight in a distant band can pull a mark far out, and the centre too.", "Densities of states are of both spins, and are converged to about 5%, except beside narrow peaks and in dips. Those at the Fermi level are averaged over about 0.1 eV, so beside a steep edge they take in its tail.", "The rest of the states lies in shells that aren't named, such as most elements' outer s, or in no orbital, as between the atoms. Most metals' empty p shells aren't projected on, so their neighbours' counts and shares take in part of that weight.", "The d shell of La is wide enough to take in part of the neighbours' states, so its weight in the filled states and at the Fermi level can be too high.", "The f shell of La is empty in the free atom, so its count is mixed in from other states, and its weight in the filled states and at the Fermi level depends much on the projection.", "These states are calculated without spin–orbit coupling, which would split Ir 5d."], "structure": {"cell": {"a": 4.192, "b": 11.025, "c": 13.549}, "sites": [["La", "4c", 0, 0.0247, 0.25], ["La", "8f", 0, 0.2656, 0.6046], ["Ir", "4a", 0, 0, 0], ["Ir", "4c", 0, 0.3258, 0.25], ["Si", "8f", 0, 0.4445, 0.0858]], "relaxed_in": "r²SCAN", "starting_structure": "a guess, made by putting other elements into another crystal's structure, and relaxing or resizing it with learned potentials"}, "values": {"filled_shells": {"La 5d": {"electrons_per_atom": 2.2, "centre_eV": -2.33, "lower_mark_eV": -6.0, "upper_mark_eV": -0.4}, "La 4f": {"electrons_per_atom": 0.2, "centre_eV": -1.89, "lower_mark_eV": -4.2, "upper_mark_eV": -0.3}, "Ir 5d": {"electrons_per_atom": 8.0, "centre_eV": -2.82, "lower_mark_eV": -4.4, "upper_mark_eV": -1.5}, "Si 3p": {"electrons_per_atom": 2.8, "centre_eV": -3.14, "lower_mark_eV": -6.1, "upper_mark_eV": -0.7}}, "states_at_the_fermi_level_per_eV_per_atom": 0.61, "mean_states_per_eV_per_atom_in_ranges_from_the_fermi_level": {"−1.5 to 0 eV": 0.63, "−0.3 to 0 eV": 0.53, "0 to 0.3 eV": 0.54, "0 to 1.5 eV": 0.78}, "shares_at_the_fermi_level_percent": {"La 5d": 47, "Ir 5d": 19, "Si 3p": 16, "La 4f": 6, "the rest": 12}, "states_at_the_fermi_level_per_eV_per_atom_of_its_element": {"La 5d": 0.66, "La 4f": 0.084, "Ir 5d": 0.41, "Si 3p": 0.34}}, "ground_state": {"method": "r²SCAN", "program": "our DFT code", "energy_above_hull_meV_per_atom": 26, "magnetic_order": "none"}, "notes_on_the_results": {"notes": ["Within 1.5 eV of the Fermi level the density of states, per eV and atom and averaged over about 0.1 eV, is highest (1.06) at +1.30 eV. Within 1.5 eV of the Fermi level it is lowest (0.39) at −0.30 eV."]}, "run_times": {"this_property": ["Our DFT code, r²SCAN single point with density of states (14 atoms, 243 k-points, 1,445-point k-mesh for the density of states): 47 s on 16 vCPUs (AMD EPYC)."]}}